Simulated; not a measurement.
{"formula": "Rh3IrSn4", "space_group": "Pm", "property": "plasma frequency and Fermi velocity", "method": {"name": "r²SCAN", "program": "The DFT code and BoltzTraP2 26.3.1", "known_error": "In our tests on 28 metals, its plasma frequencies missed the measured ones by 13% in the median and were mostly too high, most of all in the magnets Fe and FeSn, at 1.7 and 2.6 times the measured."}, "notes": ["BoltzTraP2 interpolated the bands from 2712 irreducible k-points. The sums over the Fermi surface are at 300 K, without spin–orbit coupling. The plasma frequency is Drude's, unscreened. All electrons are taken to have one mean free path λ, which isn't calculated. Correlations that make electrons heavier are left out."], "structure": {"cell": {"a": 5.781, "b": 3.927, "c": 6.665, "beta": 89.98}, "sites": [["Rh", "1a", 0, 0, 0], ["Rh", "1a", 0.4997, 0, 0.0529], ["Rh", "1b", 0.5125, 0.5, 0.5008], ["Ir", "1b", 0.0128, 0.5, 0.5517], ["Sn", "1a", 0.2896, 0, 0.6909], ["Sn", "1a", 0.7909, 0, 0.3615], ["Sn", "1b", 0.2221, 0.5, 0.1888], ["Sn", "1b", 0.7229, 0.5, 0.8639]], "relaxed_in": "r²SCAN", "starting_structure": "a guess, made by putting other elements into another crystal's structure, and relaxing or resizing it with learned potentials"}, "values": {"plasma_frequency_eV": 5.32, "rms_fermi_velocity_1e5_m_per_s": 7.17, "resistivity_times_mean_free_path_1e-16_ohm_m2": 13.2, "lowest_plasma_frequency_eV": 3.3, "highest_plasma_frequency_eV": 6.37, "resistivity_times_mean_free_path_along_best_axis_1e-16_ohm_m2": 9.41, "resistivity_times_mean_free_path_along_worst_axis_1e-16_ohm_m2": 29.5}, "ground_state": {"method": "r²SCAN", "program": "dft", "energy_above_hull_meV_per_atom": 1, "magnetic_order": "none"}, "notes_on_the_results": {"notes": ["The plasma frequency is 6.37 eV along b, 5.79 along c and 3.30 along a, with a root mean square of 5.32. On their own k-mesh, these sums have 0.40 states per eV and atom at the Fermi level.", "The resistivity times λ is 9.41 × 10⁻¹⁶ Ω m² along b, 11.6 along c and 29.5 along a, with a harmonic mean of 13.2."]}, "run_times": {"this_property": ["r²SCAN single point with band energies, 8 runs (8 atoms, 280 k-points): from 12 s (bands at 140 k-points) to 38 s (bands at 1,356 k-points) on 16 vCPUs (AMD EPYC), summing to 3.4 min.", "BoltzTraP2, band interpolation and Boltzmann transport, 4 runs (8 atoms, 4 bands): from 8 s (140 irreducible k-points) to 54 s (2,712 irreducible k-points) on 4 vCPUs (Intel Xeon), summing to 82 s.", "Together these used 60 vCPU-minutes."]}}